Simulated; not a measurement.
{"material": "amorphous Si₅₄Y₃₄Al₁₂ oxynitride with 27% N", "family": "silicate, aluminate and oxynitride glasses", "design": {"Al": 12, "Mg": 0, "Sr": 0, "La": 0, "Y": 34, "Sc": 0, "Ta": 0, "Ti": 0, "nitrogen": 27}, "nominal_atomic_percent": {"Si": 21.1, "Y": 13.28, "Al": 4.69, "O": 44.48, "N": 16.45}, "method": "One small cell of this glass, which a learned potential quenched from the melt. r²SCAN in the DFT code relaxed the atoms without spin, in a cell whose volume the potential had set, and HSE06 was run on the result. A gap lies between a cell's highest filled and lowest empty levels at Γ, so tail and defect states count. The formation energy is from the elements' crystals and O₂ and N₂ molecules, with no correction. The quench is many orders of magnitude faster than any real melt's, and the glass has no hydrogen or pores, so a deposited film may be denser or lighter. This composition may crystallise, unmix or lose nitrogen when it is really melted.", "check_against_measurements": "None of these values has been checked against measurements.", "atoms_in_the_cell": {"Al": 4, "N": 14, "O": 36, "Si": 18, "Y": 10}, "shows_crystalline_order": false, "formation_energy_ev_per_atom": -2.666, "r2scan_gap_ev": 3.394, "hse06_gap_ev": 4.243, "relaxation": {"converged": true, "steps": 6, "energy_change_ev": -0.134, "largest_force_left_ev_per_angstrom": 0.029}, "structure_from_the_learned_potential": {"cubic_cell_side_angstrom": 10.18, "positions_angstrom": {"Al": [[9.378, 5.614, 10.115], [0.779, 9.574, 3.08], [4.05, 8.491, 5.843], [7.906, 0.626, 7.698]], "N": [[2.084, 5.307, 8.134], [7.326, 1.034, 3.399], [0.588, 1.584, 7.748], [8.465, 9.237, 6.968], [6.823, 7.762, 8.514], [10.076, 6.718, 8.781], [5.891, 8.437, 5.73], [0.532, 7.772, 3.303], [0.2, 5.966, 5.959], [4.915, 5.771, 7.624], [7.718, 6.765, 5.782], [3.218, 3.574, 0.068], [9.086, 5.549, 3.52], [7.994, 8.297, 3.501]], "O": [[5.82, 3.462, 9.334], [3.518, 4.585, 3.205], [8.127, 4.155, 5.424], [4.5, 1.362, 0.27], [4.281, 8.475, 1.659], [3.028, 2.617, 4.607], [1.235, 3.134, 2.456], [2.935, 7.391, 6.743], [6.216, 4.447, 1.683], [5.539, 6.071, 10.172], [9.557, 10.168, 2.229], [7.839, 4.937, 9.615], [2.333, 0.004, 2.424], [0.8, 9.514, 9.411], [5.259, 2.742, 3.463], [0.393, 2.977, 5.584], [7.306, 9.434, 1.13], [2.578, 6.238, 0.444], [8.196, 2.24, 7.085], [4.165, 2.167, 7.849], [3.411, 8.448, 4.211], [9.728, 4.184, 7.823], [3.101, 4.933, 5.618], [6.123, 0.492, 8.088], [9.037, 6.889, 1.149], [5.829, 6.595, 3.576], [0.831, 10.07, 4.817], [0.676, 1.794, 0.297], [3.713, 10.081, 6.689], [4.648, 0.384, 3.24], [8.755, 0.604, 9.27], [4.272, 8.113, 9.103], [5.433, 4.052, 5.503], [0.617, 4.464, 0.242], [5.626, 1.308, 5.639], [8.892, 3.27, 1.539]], "Si": [[9.775, 2.756, 7.007], [9.26, 7.111, 2.802], [4.145, 3.859, 4.59], [6.431, 4.666, 0.129], [4.941, 0.932, 7.052], [6.733, 7.538, 4.482], [3.654, 9.309, 2.888], [8.847, 5.59, 5.208], [0.395, 5.588, 7.606], [7.191, 8.109, 6.868], [5.368, 6.932, 8.736], [4.354, 2.652, 9.447], [0.223, 0.867, 9.218], [7.994, 9.862, 2.593], [5.809, 1.264, 4.002], [2.229, 4.844, 9.838], [3.359, 5.78, 6.999], [0.239, 3.064, 1.189]], "Y": [[2.079, 7.779, 9.062], [1.294, 4.547, 4.229], [4.451, 6.175, 1.994], [3.304, 2.281, 2.162], [1.901, 1.315, 5.947], [6.709, 4.269, 7.107], [5.48, 9.617, 0.028], [8.796, 8.516, 9.626], [7.57, 3.569, 3.192], [9.964, 8.296, 5.523]]}}, "structure_relaxed_by_dft": {"cubic_cell_side_angstrom": 10.18, "positions_angstrom": {"Al": [[9.379, 5.609, 10.103], [0.784, 9.533, 3.051], [4.062, 8.493, 5.847], [7.917, 0.626, 7.685]], "N": [[2.073, 5.318, 8.131], [7.314, 1.012, 3.379], [0.576, 1.58, 7.74], [8.469, 9.224, 6.995], [6.791, 7.778, 8.531], [10.071, 6.711, 8.78], [5.894, 8.443, 5.736], [0.553, 7.736, 3.282], [0.189, 5.943, 5.948], [4.896, 5.779, 7.624], [7.73, 6.774, 5.8], [3.226, 3.566, 0.05], [9.076, 5.537, 3.531], [8.03, 8.284, 3.526]], "O": [[5.827, 3.477, 9.324], [3.542, 4.595, 3.195], [8.117, 4.149, 5.426], [4.538, 1.379, 0.28], [4.29, 8.494, 1.685], [3.035, 2.622, 4.62], [1.246, 3.152, 2.448], [2.926, 7.414, 6.767], [6.234, 4.446, 1.685], [5.535, 6.066, 0.001], [9.556, 10.123, 2.206], [7.835, 4.946, 9.592], [2.329, 10.178, 2.413], [0.803, 9.518, 9.399], [5.274, 2.761, 3.48], [0.391, 2.993, 5.587], [7.301, 9.39, 1.139], [2.582, 6.22, 0.449], [8.192, 2.257, 7.104], [4.182, 2.156, 7.848], [3.422, 8.457, 4.223], [9.715, 4.188, 7.831], [3.091, 4.968, 5.601], [6.124, 0.477, 8.077], [9.041, 6.874, 1.142], [5.823, 6.599, 3.601], [0.831, 10.055, 4.788], [0.68, 1.785, 0.298], [3.711, 10.083, 6.683], [4.621, 0.409, 3.248], [8.751, 0.602, 9.277], [4.252, 8.098, 9.132], [5.417, 4.059, 5.521], [0.629, 4.459, 0.223], [5.635, 1.307, 5.633], [8.902, 3.283, 1.516]], "Si": [[9.772, 2.762, 7.011], [9.274, 7.08, 2.791], [4.144, 3.863, 4.588], [6.438, 4.669, 0.132], [4.948, 0.919, 7.039], [6.745, 7.535, 4.502], [3.646, 9.326, 2.906], [8.831, 5.583, 5.216], [0.385, 5.586, 7.598], [7.183, 8.118, 6.892], [5.346, 6.929, 8.751], [4.373, 2.651, 9.439], [0.211, 0.864, 9.211], [8.001, 9.836, 2.601], [5.805, 1.267, 3.993], [2.237, 4.84, 9.828], [3.341, 5.792, 6.996], [0.245, 3.065, 1.181]], "Y": [[2.066, 7.763, 9.085], [1.267, 4.625, 4.237], [4.477, 6.203, 2.016], [3.308, 2.302, 2.16], [1.881, 1.305, 5.923], [6.704, 4.294, 7.096], [5.494, 9.603, 0.042], [8.782, 8.511, 9.61], [7.591, 3.569, 3.201], [9.928, 8.296, 5.473]]}}, "run_times": ["a learned potential's quench at 7 K/ps in LAMMPS, 4 melts to a run, 4 runs (399 to 402 atoms): 4,253 to 4,578 s each on 4 vCPUs (AMD EPYC).", "a learned potential's quench of 6 small cells in LAMMPS (82 atoms): 251 s on 4 vCPUs (AMD EPYC).", "r²SCAN relaxation, 6 runs (77 to 82 atoms): 25 to 93 s each on 16 vCPUs (Intel Xeon).", "r²SCAN single point, 6 runs (77 to 82 atoms): 4 to 17 s each on 16 vCPUs (AMD EPYC, Intel Xeon).", "HSE06 single point, 6 runs (77 to 82 atoms): 14 to 51 s each on 16 vCPUs (AMD EPYC, Intel Xeon)."]}